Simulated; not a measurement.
{"material": "P-3m1 AgScSe₂(0001) on F-43m BAs(111)B", "family": "junctions of semiconductors and insulators", "design": {"substrate": "BAs", "film": "AgScSe2", "fit": 1}, "method": "One abrupt interface between two stoichiometric slabs in vacuum, at 0 K, with the film strained to the substrate. Indices are on the axes of each space group's standard setting. Each crystal was relaxed beforehand in r²SCAN+rVV10 in VASP. The learned potential PET-MAD ranked its faces and endings, and with D3 chose the arrangement, and but for magnetic metals and some other magnets set the film's thinning and inner displacements and each slab's far face, which DFT holds as they are. r²SCAN+rVV10 in our DFT code (PAW, 480 eV, dipole correction) relaxed up to 6 Å on each side of the interface, and the same atoms of each slab alone, for up to three pairs of endings. The values are those of the pair with the highest work of separation less the cost of its two cuts, which is the potential's less what the bare slabs gain in DFT. Band edges are those of the unstrained bulk crystals in HSE06, plus any spin–orbit shift from r²SCAN in VASP, lined up by the atoms' potentials in each slab's middle, and followed to the interface along any field there.", "check_against_measurements": {"summary": "The valence offsets were compared with published measurements on 103 pairs, whatever face was measured, and the conduction offsets on 40, many of them derived from measured gaps. They were 0.91 and 0.93 eV off (root mean square). Half of the valence offsets were within 0.38 eV, but 19 missed by over 1 eV, and the worst by 3.9 eV. Sorted afterwards, those with a face that is said to be made neutral by a partly filled plane, or with a warning of a field, did no better than predicting no change, and those with a gap of over 6 eV were about 1.2 eV off. The work and the dipole are unchecked. About a fifth of the library was added after this comparison: most of its magnets, ordered alloys and semimetals, every crystal of over 24 atoms, and those with Pr, Nd or a noble gas.", "properties": {"valence offset": {"bar": "missed, with a mean error in a change of 0.92 eV, against a bar of 0.35 and 1.76 for predicting no change", "least_change_taken_as_resolved": "0.95 eV"}, "conduction offset": {"bar": "missed, with a mean error in a change of 0.70 eV, against a bar of 0.35 and 1.42 for predicting no change", "least_change_taken_as_resolved": "0.95 eV"}}}, "known_limit": "Our DFT code often warns that a k-mesh, which is shifted off Γ, lacks the crystal's symmetry. For 107 bulk crystals with that warning, the HSE06 gaps were within 0.1 eV of VASP's. Its effect on the slabs is untested.", "warnings": ["Nothing tests how far the two crystals would react in time, or whether this interface could be grown. Other faces, endings or oxygen contents can give very different values."], "caution": "Some of these results are doubtful; see the notes after them.", "substrate": {"formula": "BAs", "space_group": "F-43m", "lattice_lengths_A": [4.78, 4.78, 4.78], "face": "(111)B", "cells_in_the_ending": 4, "outer_planes_before_relaxing": "B, As₄ at 2.1 Å, B₄ at 2.8 Å", "on_the_relaxed_bare_face": "each element's outermost atom lies at a depth of 0.0 Å for B and 0.5 Å for As", "hse06_gap_eV": 1.75, "r2scan_rvv10_gap_without_spin_orbit_coupling_eV": 1.34, "spin_orbit_coupling_included": true, "bare_ionisation_energy_eV": 5.31, "bare_electron_affinity_eV": 3.55}, "film": {"formula": "AgScSe2", "space_group": "P-3m1", "lattice_lengths_A": [3.885, 3.885, 6.591], "face": "(0001)", "cells_in_the_ending": 2, "outer_planes_before_relaxing": "Ag, Se₂ at 1.8 Å", "on_the_relaxed_bare_face": "each element's outermost atom lies at a depth of 0.0 Å for Ag, 1.3 Å for Se and 2.9 Å for Sc", "note": "The lattice lengths are the unstrained crystal's, and the bare levels the strained film's.", "hse06_gap_eV": 1.35, "r2scan_rvv10_gap_without_spin_orbit_coupling_eV": 0.91, "spin_orbit_coupling_included": true, "bare_ionisation_energy_eV": 4.33, "bare_electron_affinity_eV": 2.98}, "fit": "6 cells of AgScSe₂(0001) on 8 of BAs(111)B, with [01-10] along [10-1], in 79.2 Å² and 224 atoms; the film is strained by +0.5% and +0.5% in the plane and −0.2% along its normal", "values": {"valence_offset_eV": -0.38, "conduction_offset_eV": -0.78, "work_of_separation_J_per_m2": 1.02, "shortest_distance_across_A": 1.95, "interface_dipole_eV": -1.36, "alignment": "staggered (type II), with the lower conduction edge in AgScSe₂ and the higher valence edge in BAs"}, "standard_errors": {"work_of_separation_J_per_m2": 0.11, "valence_offset_eV": 0.07, "conduction_offset_eV": 0.07, "interface_dipole_eV": 0.23, "shortest_distance_across_A": 0.25}, "definitions": {"valence_offset_eV": "The film's valence edge less the substrate's.", "conduction_offset_eV": "The film's conduction edge less the substrate's.", "work_of_separation_J_per_m2": "The energy to part the interface into two relaxed slabs, with the film still strained.", "shortest_distance_across_A": "The shortest distance between an atom of the substrate and one of the film.", "interface_dipole_eV": "How far joining raises the film's levels against the substrate's, from where a common vacuum level puts them.", "standard_errors": "Rough allowances for tied endings, a field in a slab, charge in r²SCAN's bands or a semimetal's gap on the k-mesh. They aren't statistical, and leave out the method's own error."}, "search": ["the learned potential PET-MAD, with D3's dispersion, relaxed 32 placings of 2 pairs of endings, and has a work of separation of 1.04 J/m² for this one", "BAs(111)B is made neutral by a partly filled outer plane, and ends, before relaxing and in 4 cells of its face, in B, As₄ at 2.1 Å, B₄ at 2.8 Å", "AgScSe₂(0001) is made neutral by a partly filled outer plane, and ends, before relaxing and in 2 cells of its face, in Ag, Se₂ at 1.8 Å"], "other_endings": ["in the same DFT with BAs ending in As₃, B₄ at 0.7 Å, As₄ at 2.8 Å, which ranks 0.13 J/m² behind: valence offset −0.24 eV, conduction offset −0.65 eV, dipole −1.81 eV and work of separation 0.80 J/m², with a bare ionisation energy of 5.90 eV for BAs and Ag–As nearest across (its joined cell's furthest atom, of B, moved 0.97 Å; less sure, for a field in a slab, next to no gap in the joined cell, states deep in a bare slab's gap and a rearranged bare slab)", "another pair of endings ties with the first, in this ranking or in the potential's alone, so its values could have come first"], "bonding": "shortest distance across 1.95 Å (Se–B, the film's atom first); contacts within 1.17 times their covalent radii and 0.7 Å of both atoms' shortest: Se–B 1.3 per nm² at 1.95 Å, Ag–B 3.8 per nm² at 2.17–2.25 Å, Ag–As 3.8 per nm² at 2.49–2.62 Å", "structure": {"cell_A": [[6.761, 0.0, 0.0], [0.0, 11.71, 0.0], [0.0, 0.0, 61.44]], "symbols": "B B B As As As As B B B B As As As As B B B B As As As As B B B B As As As As B B B B As As As As B B B B As As As As B B B B As As As As B B B B As As As As B B B B As As As As B B B B As As As As B B B B As As As As B B B B As As As As B B B B As As As As B B B B As As As As B B B B As As As As B B B B As As As As B Ag Se Se Sc Sc Se Se Ag Ag Se Se Sc Sc Se Se Ag Ag Se Se Sc Sc Se Se Ag Ag Se Se Sc Sc Se Se Ag Ag Se Se Sc Sc Se Se Ag Ag Se Se Sc Sc Se Se Ag Ag Se Se Sc Sc Se Se Ag Ag Se Se Sc Sc Se Se Ag Ag Se Se Sc Sc Se Se Ag Ag Se Se Sc Sc Se Se Ag Ag Se Se Sc Sc Se Se Ag Ag Se Se Sc Sc Se Se Ag", "substrate_atoms": 128, "positions_from_the_learned_potential_A": [[0.07, 3.87, 6.92], [1.69, 1.06, 6.92], [3.32, 3.87, 6.92], [3.5, 1.89, 7.06], [1.69, 5.02, 7.06], [6.65, 1.89, 7.06], [5.07, 4.88, 7.12], [1.69, 4.89, 9.21], [3.39, 1.95, 9.21], [5.07, 4.88, 9.27], [6.76, 1.95, 9.21], [5.07, 2.93, 9.91], [6.76, 0.0, 9.91], [1.69, 2.93, 9.9], [3.39, 0.0, 9.91], [0.0, 0.0, 11.97], [5.07, 2.93, 11.97], [3.38, -0.0, 11.97], [1.69, 2.93, 11.97], [0.0, 3.9, 12.66], [1.69, 0.98, 12.66], [3.38, 3.9, 12.66], [5.07, 0.98, 12.66], [1.69, 0.98, 14.73], [0.0, 3.9, 14.73], [5.07, 0.98, 14.73], [3.38, 3.9, 14.73], [1.69, 4.88, 15.42], [3.38, 1.95, 15.42], [5.07, 4.88, 15.42], [0.0, 1.95, 15.42], [3.38, 1.95, 17.49], [1.69, 4.88, 17.49], [0.0, 1.95, 17.49], [5.07, 4.88, 17.49], [0.0, 0.0, 18.18], [5.07, 2.93, 18.18], [3.38, -0.0, 18.18], [1.69, 2.93, 18.18], [5.07, 2.93, 20.25], [3.38, 5.85, 20.25], [1.69, 2.93, 20.25], [0.0, 5.85, 20.25], [1.69, 0.98, 20.94], [0.0, 3.9, 20.94], [5.07, 0.98, 20.94], [3.38, 3.9, 20.94], [0.0, 3.89, 23.02], [1.68, 0.97, 23.0], [3.38, 3.92, 23.01], [5.08, 0.97, 23.01], [3.37, 1.96, 23.64], [1.68, 4.87, 23.75], [0.0, 1.94, 23.74], [5.08, 4.88, 23.71], [1.63, 4.91, 25.87], [3.39, 1.96, 25.65], [5.14, 4.9, 25.78], [6.74, 1.89, 25.83], [5.03, 2.93, 26.43], [3.4, 5.87, 26.42], [1.73, 2.89, 26.48], [6.74, 5.82, 26.73], [2.25, 2.5, 28.42], [3.45, 9.72, 6.92], [5.07, 6.91, 6.92], [6.7, 9.73, 6.92], [0.11, 7.75, 7.06], [5.07, 10.87, 7.06], [3.27, 7.74, 7.06], [1.69, 10.74, 7.12], [5.07, 10.74, 9.21], [0.01, 7.8, 9.21], [1.69, 10.74, 9.27], [3.38, 7.8, 9.21], [1.69, 8.78, 9.91], [3.38, 5.86, 9.91], [5.07, 8.79, 9.9], [0.01, 5.86, 9.91], [3.38, 5.85, 11.97], [1.69, 8.78, 11.97], [0.0, 5.85, 11.97], [5.07, 8.78, 11.97], [3.38, 9.76, 12.66], [5.07, 6.83, 12.66], [0.0, 9.76, 12.66], [1.69, 6.83, 12.66], [5.07, 6.83, 14.73], [3.38, 9.76, 14.73], [1.69, 6.83, 14.73], [0.0, 9.76, 14.73], [5.07, 10.73, 15.42], [6.76, 7.81, 15.42], [1.69, 10.73, 15.42], [3.38, 7.81, 15.42], [0.0, 7.81, 17.49], [5.07, 10.73, 17.49], [3.38, 7.81, 17.49], [1.69, 10.73, 17.49], [3.38, 5.85, 18.18], [1.69, 8.78, 18.18], [0.0, 5.85, 18.18], [5.07, 8.78, 18.18], [1.69, 8.78, 20.25], [0.0, 0.0, 20.25], [5.07, 8.78, 20.25], [3.38, -0.0, 20.25], [5.07, 6.83, 20.94], [3.38, 9.76, 20.94], [1.69, 6.83, 20.94], [0.0, 9.76, 20.94], [3.37, 9.78, 22.99], [5.09, 6.82, 22.99], [6.75, 9.75, 23.02], [1.66, 6.81, 23.0], [6.76, 7.79, 23.75], [5.06, 10.74, 23.72], [3.38, 7.8, 23.56], [1.67, 10.73, 23.71], [5.06, 10.77, 25.8], [6.76, 7.7, 25.88], [1.66, 10.76, 25.78], [3.37, 7.79, 25.52], [1.71, 8.79, 26.46], [6.74, 11.67, 26.65], [5.05, 8.8, 26.43], [3.34, 0.05, 26.42], [3.39, 7.97, 27.26], [0.49, 8.61, 54.52], [2.75, 0.8, 53.21], [6.05, 10.56, 53.21], [0.5, 8.6, 51.62], [3.79, 10.56, 51.72], [1.59, 10.55, 50.11], [4.96, 8.6, 50.19], [0.46, 8.6, 48.4], [3.84, 10.55, 48.4], [2.72, 0.79, 46.64], [6.1, 10.55, 46.64], [0.46, 8.6, 45.11], [3.84, 10.55, 45.11], [1.59, 10.55, 43.57], [4.97, 8.6, 43.57], [0.46, 8.6, 41.82], [3.84, 10.55, 41.82], [2.72, 0.79, 40.06], [6.1, 10.55, 40.06], [0.46, 8.6, 38.53], [3.84, 10.55, 38.53], [1.59, 10.55, 36.99], [4.97, 8.6, 36.99], [0.46, 8.6, 35.24], [3.84, 10.55, 35.24], [2.72, 0.82, 33.45], [6.08, 10.53, 33.49], [0.44, 8.57, 31.91], [3.8, 10.5, 31.93], [1.57, 10.49, 30.44], [4.94, 8.57, 30.48], [2.9, 0.35, 28.85], [0.49, 0.81, 54.52], [2.75, 4.7, 53.21], [6.05, 2.75, 53.21], [0.5, 0.8, 51.62], [3.79, 2.75, 51.72], [1.59, 2.75, 50.11], [4.96, 0.8, 50.19], [0.46, 0.79, 48.4], [3.84, 2.75, 48.4], [2.72, 4.7, 46.64], [6.1, 2.75, 46.64], [0.46, 0.79, 45.11], [3.84, 2.75, 45.11], [1.59, 2.75, 43.57], [4.97, 0.79, 43.57], [0.46, 0.79, 41.82], [3.84, 2.75, 41.82], [2.72, 4.7, 40.06], [6.1, 2.75, 40.06], [0.46, 0.79, 38.53], [3.84, 2.75, 38.53], [1.59, 2.75, 36.99], [4.97, 0.79, 36.99], [0.46, 0.79, 35.24], [3.84, 2.75, 35.24], [2.7, 4.64, 33.48], [6.18, 2.75, 33.41], [0.49, 0.65, 31.97], [3.95, 2.74, 31.98], [1.57, 2.78, 30.22], [5.04, 0.76, 30.52], [4.51, 2.81, 28.85], [0.49, 4.71, 54.52], [2.75, 8.6, 53.21], [6.05, 6.66, 53.21], [0.5, 4.7, 51.62], [3.79, 6.65, 51.72], [1.59, 6.65, 50.11], [4.96, 4.7, 50.19], [0.46, 4.7, 48.4], [3.84, 6.65, 48.4], [2.72, 8.6, 46.64], [6.1, 6.65, 46.64], [0.46, 4.7, 45.11], [3.84, 6.65, 45.11], [1.59, 6.65, 43.57], [4.97, 4.7, 43.57], [0.46, 4.7, 41.82], [3.84, 6.65, 41.82], [2.72, 8.6, 40.06], [6.1, 6.65, 40.06], [0.46, 4.7, 38.53], [3.84, 6.65, 38.53], [1.59, 6.65, 36.99], [4.97, 4.7, 36.99], [0.46, 4.7, 35.24], [3.84, 6.65, 35.24], [2.69, 8.61, 33.55], [6.08, 6.65, 33.53], [0.46, 4.85, 31.98], [3.77, 6.7, 32.02], [1.56, 6.65, 30.47], [4.98, 4.77, 30.5], [3.82, 6.58, 28.88]], "relaxed_positions_A": [[0.07, 3.87, 6.92], [1.69, 1.06, 6.92], [3.32, 3.87, 6.92], [3.5, 1.89, 7.06], [1.69, 5.02, 7.06], [6.65, 1.89, 7.06], [5.07, 4.88, 7.12], [1.69, 4.89, 9.21], [3.39, 1.95, 9.21], [5.07, 4.88, 9.27], [6.76, 1.95, 9.21], [5.07, 2.93, 9.91], [6.76, 0.0, 9.91], [1.69, 2.93, 9.9], [3.39, 0.0, 9.91], [0.0, 0.0, 11.97], [5.07, 2.93, 11.97], [3.38, 0.0, 11.97], [1.69, 2.93, 11.97], [0.0, 3.9, 12.66], [1.69, 0.98, 12.66], [3.38, 3.9, 12.66], [5.07, 0.98, 12.66], [1.69, 0.98, 14.73], [0.0, 3.9, 14.73], [5.07, 0.98, 14.73], [3.38, 3.9, 14.73], [1.69, 4.88, 15.42], [3.38, 1.95, 15.42], [5.07, 4.88, 15.42], [0.0, 1.95, 15.42], [3.38, 1.95, 17.49], [1.69, 4.88, 17.49], [0.0, 1.95, 17.49], [5.07, 4.88, 17.49], [0.0, 0.0, 18.18], [5.07, 2.93, 18.18], [3.38, 0.0, 18.18], [1.69, 2.93, 18.18], [5.07, 2.93, 20.25], [3.38, 5.85, 20.25], [1.69, 2.93, 20.25], [0.0, 5.85, 20.25], [1.69, 0.98, 20.94], [0.0, 3.9, 20.94], [5.07, 0.98, 20.94], [3.38, 3.9, 20.94], [0.0, 3.9, 23.03], [1.68, 0.97, 23.01], [3.38, 3.92, 23.01], [5.08, 0.98, 23.01], [3.38, 1.95, 23.64], [1.69, 4.88, 23.74], [-0.0, 1.95, 23.73], [5.08, 4.89, 23.71], [1.63, 4.92, 25.85], [3.37, 1.96, 25.66], [5.13, 4.91, 25.79], [6.74, 1.9, 25.84], [5.02, 2.93, 26.42], [3.4, 5.86, 26.41], [1.72, 2.91, 26.45], [6.74, 5.82, 26.73], [2.28, 2.5, 28.39], [3.45, 9.72, 6.92], [5.07, 6.91, 6.92], [6.7, 9.73, 6.92], [0.11, 7.75, 7.06], [5.07, 10.87, 7.06], [3.27, 7.74, 7.06], [1.69, 10.74, 7.12], [5.07, 10.74, 9.21], [0.01, 7.8, 9.21], [1.69, 10.74, 9.27], [3.38, 7.8, 9.21], [1.69, 8.78, 9.91], [3.38, 5.86, 9.91], [5.07, 8.79, 9.9], [0.01, 5.86, 9.91], [3.38, 5.85, 11.97], [1.69, 8.78, 11.97], [0.0, 5.85, 11.97], [5.07, 8.78, 11.97], [3.38, 9.76, 12.66], [5.07, 6.83, 12.66], [0.0, 9.76, 12.66], [1.69, 6.83, 12.66], [5.07, 6.83, 14.73], [3.38, 9.76, 14.73], [1.69, 6.83, 14.73], [0.0, 9.76, 14.73], [5.07, 10.73, 15.42], [6.76, 7.81, 15.42], [1.69, 10.73, 15.42], [3.38, 7.81, 15.42], [0.0, 7.81, 17.49], [5.07, 10.73, 17.49], [3.38, 7.81, 17.49], [1.69, 10.73, 17.49], [3.38, 5.85, 18.18], [1.69, 8.78, 18.18], [0.0, 5.85, 18.18], [5.07, 8.78, 18.18], [1.69, 8.78, 20.25], [0.0, 0.0, 20.25], [5.07, 8.78, 20.25], [3.38, 0.0, 20.25], [5.07, 6.83, 20.94], [3.38, 9.76, 20.94], [1.69, 6.83, 20.94], [0.0, 9.76, 20.94], [3.38, 9.78, 23.0], [5.09, 6.83, 23.0], [6.75, 9.75, 23.03], [1.67, 6.82, 23.01], [6.76, 7.81, 23.75], [5.06, 10.74, 23.73], [3.38, 7.81, 23.57], [1.68, 10.73, 23.71], [5.06, 10.79, 25.83], [6.76, 7.7, 25.87], [1.67, 10.76, 25.78], [3.38, 7.79, 25.54], [1.71, 8.79, 26.48], [6.76, 11.68, 26.66], [5.05, 8.81, 26.45], [3.34, 0.05, 26.42], [3.4, 7.94, 27.26], [0.5, 8.59, 54.54], [2.77, 0.77, 53.22], [6.07, 10.53, 53.22], [0.52, 8.57, 51.63], [3.81, 10.53, 51.73], [1.61, 10.53, 50.13], [4.98, 8.57, 50.2], [0.48, 8.57, 48.41], [3.86, 10.52, 48.41], [2.73, 0.77, 46.65], [6.11, 10.52, 46.65], [0.48, 8.57, 45.12], [3.86, 10.52, 45.12], [1.61, 10.52, 43.58], [4.99, 8.57, 43.58], [0.48, 8.57, 41.83], [3.86, 10.52, 41.83], [2.73, 0.77, 40.08], [6.11, 10.52, 40.08], [0.48, 8.57, 38.54], [3.86, 10.52, 38.54], [1.61, 10.52, 37.01], [4.99, 8.57, 37.01], [0.48, 8.57, 35.25], [3.86, 10.52, 35.25], [2.74, 0.8, 33.46], [6.12, 10.51, 33.52], [0.46, 8.52, 31.95], [3.85, 10.48, 31.94], [1.6, 10.41, 30.48], [4.98, 8.55, 30.51], [2.62, 0.38, 28.82], [0.5, 0.78, 54.54], [2.77, 4.67, 53.22], [6.07, 2.72, 53.22], [0.52, 0.77, 51.63], [3.81, 2.72, 51.73], [1.61, 2.72, 50.13], [4.98, 0.77, 50.2], [0.48, 0.77, 48.41], [3.86, 2.72, 48.41], [2.73, 4.67, 46.65], [6.11, 2.72, 46.65], [0.48, 0.77, 45.12], [3.86, 2.72, 45.12], [1.61, 2.72, 43.58], [4.99, 0.77, 43.58], [0.48, 0.77, 41.83], [3.86, 2.72, 41.83], [2.73, 4.67, 40.08], [6.11, 2.72, 40.08], [0.48, 0.77, 38.54], [3.86, 2.72, 38.54], [1.61, 2.72, 37.01], [4.99, 0.77, 37.01], [0.48, 0.77, 35.25], [3.86, 2.72, 35.25], [2.74, 4.61, 33.5], [6.22, 2.71, 33.42], [0.5, 0.61, 31.97], [4.0, 2.7, 32.01], [1.61, 2.79, 30.19], [5.06, 0.72, 30.5], [4.47, 2.79, 28.84], [0.5, 4.68, 54.54], [2.77, 8.58, 53.22], [6.07, 6.63, 53.22], [0.52, 4.67, 51.63], [3.81, 6.63, 51.73], [1.61, 6.62, 50.13], [4.98, 4.67, 50.2], [0.48, 4.67, 48.41], [3.86, 6.62, 48.41], [2.73, 8.57, 46.65], [6.11, 6.62, 46.65], [0.48, 4.67, 45.12], [3.86, 6.62, 45.12], [1.61, 6.62, 43.58], [4.99, 4.67, 43.58], [0.48, 4.67, 41.83], [3.86, 6.62, 41.83], [2.73, 8.57, 40.08], [6.11, 6.62, 40.08], [0.48, 4.67, 38.54], [3.86, 6.62, 38.54], [1.61, 6.62, 37.01], [4.99, 4.67, 37.01], [0.48, 4.67, 35.25], [3.86, 6.62, 35.25], [2.72, 8.59, 33.58], [6.11, 6.62, 33.56], [0.49, 4.82, 32.01], [3.8, 6.67, 32.04], [1.6, 6.62, 30.5], [5.03, 4.75, 30.51], [3.89, 6.59, 28.88]], "largest_force_eV_per_A": 0.028}, "notes_on_the_results": {"warnings": ["The slab of BAs carries a field, by which its levels are put 0.24 eV higher at the interface than in its middle. The values are less sure for that.", "Alone, the slab of BAs has states deep in its gap, as a face that isn't fully reconstructed does. Its bare levels, the dipole and the work may therefore be far from a real surface's, and so may the line-up where the crystals hardly bond.", "AgScSe₂'s bare levels, and so the dipole, are those of its partly filled plane, and may be far from a real surface's. So may the line-up, where the crystals hardly bond.", "The joined cell has rearranged, moving an atom of B in BAs by 2.3 Å and an atom of Ag in AgScSe₂ by 2.0 Å, and another search could end elsewhere.", "Alone, the slab of BAs has rearranged, moving an atom of B by 2.4 Å. Its bare levels are that slab's, and the work is measured against it.", "Alone, the slab of AgScSe₂ has rearranged, moving an atom of Ag by 2.3 Å, much as in the joined cell. Its bare levels are that slab's, and the work is measured against it."]}, "run_times": ["structure search with the learned potential PET-MAD and D3 (224 atoms): 504 s on 16 vCPUs (Intel Xeon).", "r²SCAN+rVV10 potentials and edges of a bulk crystal in our DFT code, 2 runs (2 to 4 atoms): 3 to 4 s each on 16 vCPUs (AMD EPYC).", "HSE06 band edges of a bulk crystal in our DFT code, 2 runs (2 to 4 atoms): 8 to 14 s each on 16 vCPUs (AMD EPYC, Intel Xeon).", "r²SCAN+rVV10 relaxation of a slab in our DFT code, 5 runs (96 to 224 atoms): 258 to 3,972 s each on 16 vCPUs (Intel Xeon).", "r²SCAN+rVV10 single point of a slab in our DFT code, 5 runs (96 to 224 atoms): 138 to 749 s each on 16 vCPUs (Intel Xeon)."]}